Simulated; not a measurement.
{"series": "Substitutional V at the 1/2⟨110⟩ edge dislocation in fcc elements", "what_changes": "the host", "about": "These values are gathered from the members' own records, and the series may have further members that aren't given here. A pair of members is compared in the methods that have both. The methods disagree on it if two put it in opposite orders, each by more than any stated margin, and it's otherwise too close to tell if one is within that margin. Signs are counted likewise. A percentage is null where the mean size is within the margin. Agreement between methods doesn't show that they're right.", "quantities": [{"quantity": "the binding energy at the best place found, in eV (positive for attraction)", "methods_and_checks": ["Plane-wave PAW DFT, on periodic arrays of dislocations 1 to 4 nm apart. PBEsol relaxed the structures, or RPBE those of Fe, Co and Ni, and the other methods are single points. This kind of calculation narrowly missed its check against measurements. r²SCAN gave 9 of 13 bindings within a factor of 1.5 (median error 18%), while H in Al, N in Fe, O in Ta and Ag in Al were 36 to 70% too weak. Differences between like cases had 13 of 16 signs right, but a median error of 53%, where 50% was allowed. That covers only the hosts Al, Fe, Ni, Cu, Ag, Ta and W."], "members": [{"member": "Al", "note": "Its record lists doubts.", "PBEsol": 0.01, "r²SCAN": -0.01, "RPBE": 0.0}, {"member": "Ni", "RPBE": 0.17}, {"member": "Cu", "PBEsol": 0.1, "RPBE": 0.09}, {"member": "Rh", "PBEsol": 0.17, "r²SCAN": 0.15, "RPBE": 0.12}, {"member": "Pd", "PBEsol": 0.08, "RPBE": 0.1}, {"member": "Ag", "note": "Its record lists doubts.", "PBEsol": -0.02, "r²SCAN": -0.03, "RPBE": -0.03}, {"member": "Ir"}, {"member": "Pt", "note": "Its record lists doubts.", "PBEsol": -0.08, "r²SCAN": -0.12, "RPBE": -0.08}, {"member": "Au", "note": "Its record lists doubts.", "PBEsol": -0.01, "r²SCAN": 0.0, "RPBE": -0.01}]}]}